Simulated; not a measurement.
{"step": "CH3CNCH3* → CH3NCCH2* + H*", "face": "MnP-type RhSi(011)", "method": "r²SCAN+rVV10 single points in two plane-wave PAW programs, our DFT code and VASP 6.6.1 (at 600 eV, mostly on its GW or hard potentials, with real-space projectors and from a rough start in RPBE), on a saddle and the minima on its two sides, as rev-vdW-DF2 made them from a learned potential's path. They share the slab of 96 atoms, the k-mesh and the smearing. Both values are without spin, so that they can be compared. rev-vdW-DF2 found no moment at the saddle, though r²SCAN may have a lower, magnetic state. The minima needn't be the lowest states of the reactants and products, and a star marks what is adsorbed. This tests the programs, and says nothing of the functional's own error.", "bonded": {"before": "C to 1 Rh; N to 1 Si", "top": "H to 1 Si; C to 1 Rh; N to 1 Si", "after": "C to 1 Rh (×2); H to 1 Si; N to 1 Si"}, "top_above_the_minimum_before_it_eV": {"our DFT code": 1.289, "VASP": 1.28, "difference": "0.009 eV, 0.7% of their mean size"}, "top_above_the_minimum_after_it_eV": {"our DFT code": 0.946, "VASP": 0.945, "difference": "0.001 eV, 0.1% of their mean size"}, "run_times": ["r²SCAN+rVV10 single point on a slab in our DFT code, with a search for lower electronic states, 3 runs (106 atoms): 181 to 481 s each on 16 vCPUs (AMD EPYC, Intel Xeon)."]}